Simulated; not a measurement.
{"formula": "AgRhGeS4", "space_group": "Imma", "property": "Seebeck coefficient against doping and temperature", "of": {"carriers": "holes"}, "method": {"name": "Boltzmann equation at a constant relaxation time, on r²SCAN's bands with spin–orbit coupling", "program": "The DFT code and BoltzTraP2 26.3.1", "known_error": "In our tests on 18 doped crystals with gaps under 1 eV in r²SCAN, it missed 76 measured coefficients by 24 μV/K in the median, and nine in ten by under 100."}, "notes": ["BoltzTraP2 interpolated the bands from 271 k-points that symmetry leaves distinct, and misses further points near the edges by about 2 meV.", "Each mass is that of one parabolic band with as many holes and the same conductivity or Seebeck coefficient. Those are of the holes alone, and count the undoped crystal's own among them.", "The values without an axis are for grains of all orientations side by side.", "While one sign of carrier conducts, the coefficient depends on how the relaxation time changes with energy, and not on its length. The second set of values has scattering in proportion to the density of states, which in doped crystals missed measurements by more, nearly always falling short, and sometimes had the wrong sign.", "Doping only moves the Fermi level in the static crystal's bands, which is crude at 10²¹ per cm³. Phonon drag and polarons are left out, and whether the crystal can be so doped or so heated isn't calculated.", "The remaining notes are on the crystal's structure and ground state.", "r²SCAN puts Cu's and Ag's filled d levels too high, so such a compound's gap is typically 0.6 to 1.1 eV too narrow, and can close."], "caution": "Some of these results are doubtful; see the notes after them.", "structure": {"cell": {"a": 7.206, "b": 7.272, "c": 10.053}, "sites": [["Ag", "4e", 0, 0.25, 0.6177], ["Rh", "4a", 0, 0, 0], ["Ge", "4c", 0.25, 0.25, 0.25], ["S", "8h", 0, 0.0218, 0.2357], ["S", "8i", 0.2136, 0.25, 0.0132]], "relaxed_in": "r²SCAN", "starting_structure": "a guess, made by putting other elements into another crystal's structure, and relaxing or resizing it with learned potentials"}, "values": {"net_doping_per_cm3": [1e+18, 1e+19, 1e+20, 1e+21], "seebeck_coefficient_microvolt_per_K": {"300 K": [564, 368, 188, 86], "600 K": [700, 503, 311, 154], "900 K": [239, 564, 379, 198]}, "seebeck_coefficient_with_scattering_by_density_of_states_microvolt_per_K": {"300 K": [482, 286, 106, 0], "600 K": [595, 398, 206, 54], "900 K": [-155, 445, 278, 108]}, "seebeck_coefficient_by_axis_microvolt_per_K": {"a": {"300 K": [601, 406, 232, 116], "600 K": [748, 551, 357, 182], "900 K": [-33, 583, 409, 219]}, "b": {"300 K": [559, 362, 178, 61], "600 K": [674, 476, 284, 125], "900 K": [384, 540, 350, 171]}, "c": {"300 K": [566, 370, 200, 122], "600 K": [739, 542, 352, 190], "900 K": [227, 598, 414, 226]}}, "conductivity_over_relaxation_time_1e18_per_ohm_m_s": {"300 K": [0.033, 0.33, 3.0, 18], "600 K": [0.021, 0.21, 2.0, 16], "900 K": [0.028, 0.16, 1.5, 13]}, "conductivity_over_relaxation_time_by_axis_1e18_per_ohm_m_s": {"a": {"300 K": [0.0096, 0.096, 0.95, 9.6], "600 K": [0.0091, 0.091, 0.9, 8.7], "900 K": [0.02, 0.082, 0.8, 7.7]}, "b": {"300 K": [0.071, 0.7, 6.3, 31], "600 K": [0.039, 0.39, 3.7, 25], "900 K": [0.039, 0.26, 2.5, 20]}, "c": {"300 K": [0.019, 0.19, 1.7, 14], "600 K": [0.015, 0.15, 1.4, 13], "900 K": [0.024, 0.13, 1.3, 12]}}, "undoped_seebeck_coefficient_microvolt_per_K": {"600 K": -372, "900 K": -337}, "undoped_seebeck_coefficient_with_scattering_by_density_of_states_microvolt_per_K": {"600 K": -685, "900 K": -488}, "undoped_seebeck_coefficient_by_axis_microvolt_per_K": {"a": {"600 K": -718, "900 K": -521}, "b": {"600 K": -20, "900 K": -167}, "c": {"600 K": -493, "900 K": -357}}, "undoped_conductivity_over_relaxation_time_1e18_per_ohm_m_s": {"600 K": 0.00053, "900 K": 0.03}, "undoped_conductivity_over_relaxation_time_by_axis_1e18_per_ohm_m_s": {"a": {"600 K": 0.00049, "900 K": 0.028}, "b": {"600 K": 0.00064, "900 K": 0.034}, "c": {"600 K": 0.00046, "900 K": 0.027}}, "undoped_carriers_of_each_sign_per_cm3": {"600 K": 7800000000000000.0, "900 K": 5e+17}, "fermi_level_below_the_valence_band_top_eV": {"300 K": [-0.1, -0.04, 0.03, 0.14], "600 K": [-0.29, -0.17, -0.04, 0.1], "900 K": [-0.49, -0.32, -0.14, 0.05]}, "conductivity_mass_in_electron_masses": {"300 K": [0.85, 0.86, 0.95, 1.6], "600 K": [1.3, 1.3, 1.4, 1.8], "900 K": [1.8, 1.8, 1.9, 2.1]}, "seebeck_mass_in_electron_masses": {"300 K": [1.7, 1.7, 1.9, 3.0], "600 K": [2.5, 2.5, 2.6, 3.2], "900 K": [2.9, 2.9, 2.9, 3.1]}, "highest_power_factor_over_relaxation_time_1e10_W_per_m_K2_s": {"300 K": 13, "600 K": 37, "900 K": 52}, "doping_at_that_power_factor_per_cm3": {"300 K": 1e+21, "600 K": 1e+21, "900 K": 1e+21}, "seebeck_coefficient_at_that_power_factor_microvolt_per_K": {"300 K": 86, "600 K": 154, "900 K": 198}, "with_a_coefficient_of_at_least_100_microvolt_per_K": {"highest_power_factor_over_relaxation_time_1e10_W_per_m_K2_s": {"300 K": 12}, "doping_at_that_power_factor_per_cm3": {"300 K": 5e+20}, "seebeck_coefficient_at_that_power_factor_microvolt_per_K": {"300 K": 100}}, "gap_of_these_bands_eV": 1.0}, "ground_state": {"method": "r²SCAN", "program": "dft", "energy_above_hull_meV_per_atom": 0, "magnetic_order": "none"}, "notes_on_the_results": {"notes": ["The undoped crystal's own electrons and holes change the coefficient by 10 μV/K or more up to 10¹⁹ per cm³ at 900 K, and the second set's often at heavier doping and lower temperature too. Those values hang on the gap, and on giving electrons and holes the same relaxation time. r²SCAN usually makes a gap too narrow. HSE06 gives these bands a gap of 1.52 eV.", "The bands have a gap of 1.00 eV, against a gap of 0.99 eV without spin–orbit coupling.", "Within 0.3 eV of their top, the valence bands have maxima at a point near k = (0, 0, 0.25) (2 valleys), at a point near k = (0, 0.25, 0) (2 valleys, 0.07 eV lower), at Γ (one valley, 0.19 eV lower) and at Γ (one valley, 0.21 eV lower). Here k is in the reciprocal axes of the conventional cell. Valleys with a barrier of under 15 meV between them count as one.", "The undoped values hang on the gap, and the coefficient above all on the assumption that electrons and holes have the same relaxation time. At 600 K they hold only for a perfect crystal, since a real one's defects can outnumber so few carriers. At 300 K the gap is too wide for the sums to give them.", "The highest power factor is sought among the dopings of 10¹⁷ to 10²¹ per cm³ that give the coefficient the carriers' own sign, and leave the Fermi level within 0.5 eV of the gap. At 300, 600 and 900 K it is still rising at one of those limits. At 300 K its coefficient is under 100 μV/K in size, so the carriers' own conduction of heat would leave a poor thermoelectric."]}, "run_times": {"this_property": ["r²SCAN+SOC single point with band energies, 3 runs (14 atoms, 48 k-points): from 14 s (bands at 30 k-points) to 82 s (bands at 150 k-points) on 16 vCPUs, summing to 2.2 min.", "BoltzTraP2, band interpolation and Boltzmann transport (14 atoms, 13 bands, 271 irreducible k-points): 8 s on 4 vCPUs (AMD EPYC).", "BoltzTraP2, band interpolation and search for valleys (14 atoms, 13 bands, 271 irreducible k-points): 4 s on 4 vCPUs (AMD EPYC).", "Together these used 37 vCPU-minutes."]}}